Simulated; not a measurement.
{"property": "cleavage with guests", "host": "Rh", "host_structure": "fcc", "plane": "(1 1 1)", "guest": "Mn on Rh sites", "coverage": "4.0 per nm², which is 1 in 4 of the plane's own cells", "series": ["The cleavage of fcc Rh on (1 1 1), with guests on Rh sites, 1 in 4 cells", "The cleavage of fcc Rh on (1 1 1), with Mn on Rh sites"], "definition": "The guests lie in an ordered sheet at the cut. The work of separation is the energy to part the crystal at a cut, per unit area, and so is the sum of the two new faces' energies. The rigid one moves the two sides apart with no atom relaxed, and the traction is its slope with the opening. The relaxed work's change for each guest is the guest's energy on the new face less that in the crystal, which is the segregation energy in Rice and Wang's theory of embrittlement. A negative one weakens the crystal. The number of guests is fixed, as in a fast fracture, and every cell is neutral. The relaxed work takes them from their lowest form in the crystal to their lowest on a face, and the rigid one parts the crystal as it has relaxed around them. The rigid values are those of one cut. The cut one layer further along, or one that leaves the guests on the other half, can be weaker. Other defects of the same atoms in the crystal, such as an interstitial guest beside a vacancy, weren't searched, and may be lower. The z axis is the plane's normal, so a slab's upper face is (1 1 1).", "method": "r²SCAN in VASP 6.6.1 (a patched build), on 28 sites that are 15.4 Å thick, in a cell of 5.37 × 5.37 Å at 60°, with about 12.5 Å of vacuum once they're apart. The learned potential PET-MAD ranked the plane's cuts, of which r²SCAN's lowest was taken, and searched the clean faces for a reconstruction in this cell. It then relaxed the guest from the faces' outermost Rh sites, and from each sort of Rh site in the crystal, in 22 relaxations. r²SCAN relaxed the lowest forms, and every value and structure here is DFT's. In the crystal the plane's lattice and the cell's lean were held, and its height relaxed on the coarser mesh, so the traction at no opening isn't quite zero. The guest started from 10.5 and 3.5 μB, which VASP spreads over all its valence electrons, so that its d shell gets under half. In the guest's relaxations, the host's own atoms were given moments only on a face whose clean form has some. Proposed forms in which a layer peels off, or a whole dense plane of a clean face slides onto other sites, were left out, since in a metastable crystal they begin another phase. The slab's middle, with 4 of its atoms, was held as in the crystal. The rest was relaxed on 25 k-points, and the energy is on 75 k-points, with Methfessel–Paxton smearing of 0.16 eV and, where its faces differ, a dipole correction. A relaxation had that only if the slab has a gap and its two vacuum levels differ by over 1 eV. The closed cell has the same points in the plane, and its cut was opened by lengthening its third vector, with fewer points along that as it opens, which can move the curve's tail by up to 3% of the work. All values are from plane waves to 600 eV and the PAW datasets Rh_sv_GW and Mn_sv_GW. Stresses were corrected for the basis's Pulay stress. Moments, parallel on each face, were tried on any d elements among the atoms that lose bonds. A magnetic state is given if it's over 4 meV lower, so where moments are just setting in, a traction can be too high by a few per cent of the peak. PBEsol, RPBE and r²SCAN+rVV10 repeated the key energies, and the traction at r²SCAN's peak, as single points on its structures, strained to their own lattices, but for r²SCAN+rVV10, which is on r²SCAN's. The other functionals had the starting moments of r²SCAN's magnetic states, and tried no others. Bader's charges are from critic2. Neighbours are listed out to 3.28 Å, or to 1.22 times the nearest one's distance if that is more, and gaps are those on the k-mesh. There is no spin–orbit coupling, zero-point motion or temperature.", "known_errors": "On the cases calculated so far, the main method missed its check against published measurements, most of them taken from abstracts or at second hand: against solutes' measured enthalpies of segregation to elements' surfaces, the sign was right in 63 of 69. The size was off by 85% (0.33 eV) at the median of 30, and typically 1.7 times the measured one, and the order was right in 87% of the pairs whose measurements differ by over 30%. In a few tests, a finer k-mesh, a thicker slab or single points in a second code, our DFT code, moved a guest's change in the relaxed work by about 0.01 eV, or under 1% of its cell's work. A harder search of 9 random cases moved none by over 0.01 eV. Those forms are included, but a face, or a guest on a site, may have a lower one too. The changes in the rigid work and the traction depend far more on the guest's form, and on how it lies to the cut: with N in AlN, two equally low forms give the first as 0.0 and −1.0 eV. ", "doubts": ["Some of these results are doubtful; see the notes after them."], "change_in_the_relaxed_work_eV_per_guest": {"r2SCAN": -0.19, "PBEsol": 0.0, "RPBE": -0.05, "r2SCAN+rVV10": -0.24}, "agreement_on_that_change": "A method is within 0.03 eV of zero, so the sign is unsure. The methods span 0.24 eV, or 200% of their mean size.", "change_in_the_relaxed_work_percent": {"r2SCAN": -2.6, "PBEsol": 0.0, "RPBE": -0.8, "r2SCAN+rVV10": -2.8}, "change_in_the_rigid_work_eV_per_guest": {"r2SCAN": -0.16, "PBEsol": 0.01, "RPBE": -0.03, "r2SCAN+rVV10": -0.2}, "change_in_the_peak_traction_percent": {"r2SCAN": -4.8, "PBEsol": -3.1, "RPBE": -4.1, "r2SCAN+rVV10": -4.8}, "agreement_on_the_traction's_change": "The methods agree on the sign. They span 1.7 percentage points, or 40% of their mean size.", "relaxed_work_of_separation_J_per_m2": {"with_guests": {"r2SCAN": 4.42, "PBEsol": 4.91, "RPBE": 3.62, "r2SCAN+rVV10": 5.17}, "clean": {"r2SCAN": 4.54, "PBEsol": 4.91, "RPBE": 3.65, "r2SCAN+rVV10": 5.32}}, "peak_traction_GPa": {"with_guests": {"r2SCAN": 32.9, "PBEsol": 36.7, "RPBE": 28.6, "r2SCAN+rVV10": 35.3}, "clean": {"r2SCAN": 34.5, "PBEsol": 37.8, "RPBE": 29.8, "r2SCAN+rVV10": 37.1}}, "cut": {"bonds_broken_in_the_cell": "12 Rh–Rh of 2.69 Å", "outermost_atoms": "4 Rh on both faces", "gap_between_its_atomic_planes_ang": 2.19}, "perfect_crystal_r2SCAN": {"space_group": "Fm-3m (225)", "conventional_cell_to_which_the_indices_refer": {"a_ang": 3.8}, "atoms": [{"element": "Rh", "neighbours_ang": "12 Rh at 2.687", "bader_charge_e": 0.0}]}, "guest_in_the_crystal_r2SCAN": {"distance_from_the_cut's_middle_ang": 1.1, "neighbours_ang": "12 Rh at 2.689", "bader_charge_e": 0.92, "moment_muB": 3.69, "expansion_along_the_normal_on_the_coarser_mesh_ang": 0.03, "that_on_the_finer_mesh_estimated_from_its_remaining_stress_ang": 0.0, "starts_on_the_coarser_mesh": [{"start": "one of the search's, from 10.5 μB on the guest", "ended": "as the one given"}, {"start": "one of the search's, from 3.5 μB on the guest", "energy_eV": 0.0}], "structure": {"cell_ang": [[5.374, 0.0, 0.0], [2.687, 4.654, 0.0], [-2.687, -1.551, 15.388]], "atoms_ang": ["Rh 1.344 0.776 1.082", "Rh 2.687 1.551 3.295", "Rh 4.031 2.327 5.497", "Rh 5.374 3.103 7.694", "Rh 6.718 3.879 9.873", "Rh 8.058 4.652 12.094", "Rh 2.684 3.105 1.096", "Rh 4.031 3.879 3.295", "Rh 5.374 4.654 5.496", "Rh 6.718 5.430 7.694", "Rh 8.061 6.206 9.895", "Rh 9.405 6.985 12.094", "Rh 10.749 7.757 14.289", "Rh 4.031 0.772 1.096", "Rh 5.375 1.551 3.295", "Rh 6.718 2.327 5.496", "Rh 8.062 3.103 7.694", "Rh 9.405 3.878 9.895", "Rh 10.752 4.652 12.094", "Rh 12.092 5.430 14.289", "Rh 5.378 3.105 1.096", "Rh 6.718 3.879 3.317", "Rh 8.062 4.654 5.496", "Rh 9.405 5.430 7.693", "Rh 10.749 6.206 9.895", "Rh 12.092 6.981 12.108", "Rh 13.436 7.757 14.289", "Mn 9.405 5.430 14.289"]}}, "guest_on_a_face_r2SCAN": {"face": "upper", "height_over_the_host's_outermost_atom_ang": 0.13, "neighbours_ang": "6 Rh at 2.690, 3 Rh at 2.758", "bader_charge_e": 0.85, "moment_muB": 3.95, "work_function_eV": {"upper_face": 4.9, "lower_face": 5.14}, "moment_muB_per_cell": 3.16, "starts_on_the_coarser_mesh": [{"start": "one of the search's, from 10.5 μB on the guest", "ended": "as the one given"}, {"start": "one of the search's, from 3.5 μB on the guest", "energy_eV": 0.0}], "structure": {"cell_ang": [[5.374, 0.0, 0.0], [2.687, 4.654, 0.0], [0.0, 0.0, 25.7]], "atoms_ang": ["Rh 1.343 0.775 6.287", "Rh 2.688 1.552 8.441", "Rh 4.031 2.327 10.629", "Rh 5.374 3.102 12.832", "Rh 6.718 3.878 15.000", "Rh 8.064 4.656 17.220", "Rh 2.688 3.102 6.294", "Rh 4.031 3.877 8.441", "Rh 5.373 4.654 10.619", "Rh 6.718 5.430 12.832", "Rh 8.061 6.205 15.048", "Rh 9.405 6.978 17.220", "Rh 10.755 7.753 19.376", "Rh 4.031 0.776 6.294", "Rh 5.373 1.552 8.441", "Rh 6.718 2.326 10.619", "Rh 8.061 3.102 12.832", "Rh 9.405 3.878 15.048", "Rh 10.745 4.656 17.220", "Rh 12.092 5.438 19.376", "Rh 5.374 3.102 6.294", "Rh 6.718 3.878 8.443", "Rh 8.062 4.654 10.619", "Rh 9.405 5.430 12.832", "Rh 10.748 6.205 15.048", "Rh 12.092 6.981 17.239", "Rh 13.429 7.753 19.376", "Mn 9.405 5.430 19.502"]}}, "clean_slab_r2SCAN": {"work_function_eV": 5.12, "largest_move_from_the_crystal's_sites_ang": 0.05}, "rigid_opening_with_guests_r2SCAN": {"columns": ["opening_ang", "energy_J_per_m2", "traction_GPa", "largest_moment_muB"], "rows": ["0 | 0.0 | 0.5 | 3.69", "0.25 | 0.413 | 27.5 | 3.8", "0.45 | 1.033 | 32.9 | 3.85", "0.65 | 1.682 | 31.4 | 3.88", "0.9 | 2.404 | 26.1 | 3.9", "1.4 | 3.422 | 15.1 | 3.91", "2.2 | 4.16 | 5.04 | 3.92", "apart | 4.492 | – | 3.91"]}, "rigid_opening_clean_r2SCAN": {"columns": ["opening_ang", "energy_J_per_m2", "traction_GPa"], "rows": ["0 | 0.0 | 0.17", "0.25 | 0.437 | 29.2", "0.45 | 1.093 | 34.5", "0.65 | 1.77 | 32.6", "0.9 | 2.513 | 26.8", "1.4 | 3.545 | 15.1", "2.2 | 4.276 | 4.88", "apart | 4.594 | –"]}, "notes_on_the_results": {"doubts": ["r²SCAN gave the host's atoms at the faces moments of up to 0.38 μB, though the crystal isn't a magnet. It tends to overstate metals' magnetism."]}, "run_times": ["r²SCAN relaxation of the crystal, in VASP (1 atoms): 168 s on 16 vCPUs (AMD EPYC).", "a search of cuts and their faces on the learned potential PET-MAD (7 atoms): 60 s on 16 vCPUs (Intel Xeon).", "r²SCAN relaxation of a slab, in VASP (7 atoms): 399 s on 16 vCPUs (AMD EPYC).", "r²SCAN trial of moments, in VASP (7 atoms): 632 s on 16 vCPUs (AMD EPYC).", "r²SCAN relaxation of a slab, from a shake, in VASP (7 atoms): 745 s on 16 vCPUs (AMD EPYC).", "a search of faces in a wider cell on the learned potential PET-MAD (28 atoms): 215 s on 16 vCPUs (AMD EPYC).", "r²SCAN relaxation of a slab, in VASP, 3 runs (28 atoms): 482 to 12,817 s each on 32 vCPUs (AMD EPYC, Intel Xeon).", "r²SCAN trial of moments, in VASP (28 atoms): 1,344 s on 32 vCPUs (AMD EPYC).", "r²SCAN relaxation of a slab, from a shake, in VASP (28 atoms): 6,677 s on 32 vCPUs (AMD EPYC).", "a search of a guest's sites on the learned potential PET-MAD (28 atoms): 101 s on 16 vCPUs (AMD EPYC).", "r²SCAN single point of the closed cell, in VASP, 3 runs (28 atoms): 384 to 2,783 s each on 32 vCPUs (AMD EPYC, Intel Xeon).", "r²SCAN single point of a slab, in VASP, 4 runs (28 atoms): 1,616 to 31,727 s each on 32 vCPUs (AMD EPYC, Intel Xeon).", "r²SCAN single point of a partly opened cut, in VASP, 12 runs (28 atoms): 842 to 7,371 s each on 32 vCPUs (AMD EPYC, Intel Xeon).", "PBEsol relaxation of the crystal, in VASP (1 atoms): 27 s on 16 vCPUs (AMD EPYC).", "PBEsol single point of the closed cell, in VASP, 3 runs (28 atoms): 501 to 2,524 s each on 32 vCPUs (AMD EPYC, Intel Xeon).", "PBEsol single point of a slab, in VASP, 5 runs (28 atoms): 475 to 5,552 s each on 32 vCPUs (AMD EPYC, Intel Xeon).", "PBEsol single point of a partly opened cut, in VASP, 3 runs (28 atoms): 564 to 2,928 s each on 32 vCPUs (AMD EPYC).", "RPBE relaxation of the crystal, in VASP (1 atoms): 35 s on 16 vCPUs (AMD EPYC).", "RPBE single point of the closed cell, in VASP, 2 runs (28 atoms): 401 to 1,103 s each on 32 vCPUs (AMD EPYC).", "RPBE single point of a slab, in VASP, 6 runs (28 atoms): 646 to 2,690 s each on 32 vCPUs (AMD EPYC, Intel Xeon).", "RPBE single point of a partly opened cut, in VASP, 2 runs (28 atoms): 758 to 2,581 s each on 32 vCPUs (AMD EPYC).", "r²SCAN+rVV10 single point of the closed cell, in VASP, 2 runs (28 atoms): 573 to 2,648 s each on 32 vCPUs (AMD EPYC).", "r²SCAN+rVV10 single point of a slab, in VASP, 4 runs (28 atoms): 882 to 6,947 s each on 32 vCPUs (AMD EPYC, Intel Xeon).", "r²SCAN+rVV10 single point of a partly opened cut, in VASP, 2 runs (28 atoms): 1,178 to 2,775 s each on 32 vCPUs (AMD EPYC).", "r²SCAN relaxation of the crystal with its guest, in VASP, 2 runs (28 atoms): 1,593 to 2,052 s each on 32 vCPUs (AMD EPYC)."]}